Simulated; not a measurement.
{"title": "Diffusion of Na through hexagonal MoC, as an interstitial", "series": ["Guests in hexagonal MoC, between the sites", "Na in conducting carbides, between the sites"], "method": "Plane-wave PAW DFT in our DFT code, in a neutral periodic cell of the ideal crystal, of fixed size, at 0 K, with no zero-point energy or spin–orbit coupling. The learned potential PET-OMat-S 1.0 proposed starting structures, and gives none of the values. r²SCAN relaxed them with quicker settings: a 2×2×2 k-mesh, a smearing of 0.2 eV, coarser grids, larger cores for a host's late metals, and plane waves that fade out around 390 eV. r²SCAN's energies are single points at those structures, on a 6×6×6 mesh (interpolated from a coarser one) with that cutoff at 450 eV and a search for lower electronic and magnetic states, and are extrapolated from a smearing of 0.1 eV to none. PBEsol, RPBE and optB86b-vdW gave single points on the coarse mesh, with spin only where r²SCAN has moments and with those structures stretched to each one's own lattice, and take r²SCAN's correction for the mesh.", "search": "The potential found 9 forms and tried 41 paths between them. r²SCAN then made 16 relaxations, screened the saddles that could matter by single points, and made 5 climbing-image elastic bands, from bent starts. No saddle's vibrations were calculated. The search lets the guest push out a host atom that stays near, but adds no other defect to the ideal crystal. This is diffusion through the perfect lattice, while in a real film grain boundaries are often much faster.", "definitions": "The migration barrier is the highest saddle of the lowest path found on which the guest can travel without end, over the defect's lowest form. The highest saddle over the guest's own element is the solution energy plus the barrier. The guest comes from body-centred cubic Na. The host's formation energy takes its carbon from diamond. A relaxation volume is by how much the defect would swell the crystal at a fixed shape (which the bulk modulus also assumes), and directions are on the conventional cell's three axes.", "known_errors": "Interstitials' barriers in compounds haven't been checked against measurements. In tests, a final mesh 1.6 times as dense moved 9 barriers by 0.01 eV on average (0.4% of their size, and 0.03 eV at most), and 21 vacancies' formation energies by 0.03 eV on average (1.4% of their size, and 0.13 eV at most). Cells of twice the size moved 14 barriers by 0.09 eV on average (3.0% of their size, and 0.39 eV at most), and 12 vacancies' formation energies by 0.07 eV on average (2.3% of their size, and 0.29 eV at most). VASP in our DFT code's place moved 7 barriers by 0.01 eV on average (0.3% of their size, and 0.02 eV at most), and 4 vacancies' formation energies by 0.01 eV on average (0.3% of their size, and 0.02 eV at most). The search can miss a lower path or form. Of 53 routes that a test searched again, twice as hard and with other potentials, 4 ended with a saddle or a resting form over 0.1 eV lower, and 2 with one that much higher, by up to 23% of the barrier. ", "host": {"name": "hexagonal MoC", "structure": "WC type", "space_group": "P-6m2 (187)", "r²SCAN lattice constants, Å": [2.912, 2.912, 2.817], "r²SCAN bulk modulus, GPa": 365, "supercell": "128 sites, at least 11.27 Å from their images", "formation energy, eV per atom": {"r²SCAN": -0.21, "PBEsol": -0.23, "RPBE": -0.18, "optB86b-vdW": -0.23}, "r²SCAN mean Bader charges, e": {"Mo": 1.34, "C": -1.34}, "r²SCAN chemical potentials, in eV from the pure elements'": {"Mo-rich": {"Mo": 0.0, "C": -0.43}, "C-rich": {"Mo": -0.43, "C": 0.0}}}, "values": {"migration barrier, eV": {"r²SCAN": 0.86, "PBEsol": 0.7, "RPBE": 0.65, "optB86b-vdW": 0.75}, "solution energy, eV": {"r²SCAN": 10.45, "PBEsol": 10.66, "RPBE": 10.69, "optB86b-vdW": 10.37}, "highest saddle over the guest's own element, eV": {"r²SCAN": 11.31, "PBEsol": 11.37, "RPBE": 11.34, "optB86b-vdW": 11.12}, "directions": "That barrier is for travel within the (0 0 1) plane or any equivalent.", "migration barrier in all three dimensions, eV": {"r²SCAN": 1.21, "PBEsol": 1.47, "RPBE": 1.34, "optB86b-vdW": 1.42}, "agreement": "r²SCAN, PBEsol, RPBE and optB86b-vdW put the migration barrier from 0.65 to 0.86 eV, a spread of 24% of r²SCAN's value."}, "rates": {"about": "Each is log₁₀ of a rate in s⁻¹, as ν exp(−E/kT) with that functional's energy. ν is 11 THz, the frequency in a sine-shaped well of the limiting hop's r²SCAN height, length and mass. That leaves out the entropy and the number of equivalent hops, which can add two or more decades, and an error of 0.1 eV is 0.75 decades at 400 °C.", "one interstitial's passages over the highest saddle": {"100 °C": {"r²SCAN": 1.4, "PBEsol": 3.6, "RPBE": 4.2, "optB86b-vdW": 2.9}, "400 °C": {"r²SCAN": 6.6, "PBEsol": 7.8, "RPBE": 8.1, "optB86b-vdW": 7.4}, "800 °C": {"r²SCAN": 9.0, "PBEsol": 9.7, "RPBE": 10.0, "optB86b-vdW": 9.5}}}, "the lowest form, in r²SCAN": {"form": "The guest lies off the sites, 1.68 Å from the nearest.", "guest's nearest atoms' distances, Å": {"C": [1.92, 1.92, 1.92], "Mo": [2.31, 2.31, 2.31, 2.31, 2.31, 2.31]}, "guest's Bader charge, e": 0.66, "guest's Bader volume, Å³": 4.3, "guest's moment, μB": 0.0, "relaxation volume, Å³": 14.0, "atoms around the guest (x y z from it, Å)": "C 0.00 -1.92 0.00; C 1.66 0.96 0.00; C -1.66 0.96 0.00; Mo 1.55 -0.89 -1.47; Mo -1.55 -0.89 -1.47; Mo 0.00 1.79 -1.46; Mo 1.55 -0.89 1.47; Mo -1.55 -0.89 1.47; Mo 0.00 1.79 1.47; C 0.00 -1.70 -2.82; C -1.47 0.85 -2.82; C 1.47 0.85 -2.82; C 0.00 -1.69 2.82; C -1.47 0.85 2.82; C 1.47 0.85 2.82; C 2.94 -1.70 0.00; C -2.94 -1.70 0.00; C 0.00 3.40 0.00"}, "the highest saddle, in r²SCAN": {"on a hop in which": "an atom of C moves 1.63 Å", "that atom's nearest atoms' distances, Å": {"Na": [1.98], "Mo": [2.04, 2.04, 2.14, 2.14], "C": [2.2, 2.29]}, "guest's nearest atoms' distances, Å": {"C": [1.98, 2.01, 2.09], "Mo": [2.23, 2.23, 2.32, 2.32, 2.55, 2.55]}, "guest's Bader charge, e": 0.67, "guest's Bader volume, Å³": 4.7, "guest's moment, μB": 0.0, "relaxation volume, Å³": 15.1, "atoms around the guest (x y z from it, Å)": "C -1.10 1.65 0.00; C 0.37 -1.97 0.00; C 1.93 0.78 0.00; Mo -1.17 -1.11 -1.54; Mo -1.17 -1.11 1.54; Mo 0.44 1.72 -1.49; Mo 0.44 1.72 1.49; Mo 1.86 -0.99 -1.43; Mo 1.86 -0.99 1.43; C -1.08 0.72 -2.81; C -1.08 0.71 2.81; C -2.55 -1.82 0.00; Mo -2.56 1.59 -1.43; Mo -2.56 1.59 1.43; C 0.42 3.35 0.00; C 0.38 -1.83 -2.84; C 0.38 -1.83 2.84; C 1.85 0.73 -2.83; C 1.85 0.73 2.83"}, "path": {"about": "Energies here are r²SCAN's with the quicker settings, over form A, which is the lowest with the final ones. These hops can be repeated without end, and each round advances the guest by 2.91 Å along [1 0 0] on average.", "forms": {"A": {"energy, eV": 0.0, "form": "The guest lies off the sites, 1.68 Å from the nearest."}, "B": {"energy, eV": 0.26, "form": "The guest lies off the sites, 0.79 Å from the nearest. Empty or shared site: C (0.8 Å from the guest). An atom of C (2.2 Å from the guest) lies off the sites, 1.61 Å from an atom of C."}}, "hops": [{"from": "A", "to": "B", "in which": "an atom of C moves 1.63 Å", "top, eV": 0.78}, {"from": "B", "to": "B", "in which": "the guest moves 1.34 Å", "top, eV": 0.43}, {"from": "B", "to": "A", "in which": "an atom of C moves 1.63 Å", "top, eV": 0.78}]}, "run_times": ["r²SCAN relaxation of the perfect supercell, in our DFT code (128 atoms): 54 s on 16 vCPUs (AMD EPYC).", "r²SCAN single points at the full cutoff, on the fine mesh with a search for lower electronic states, and on the coarse mesh, in our DFT code (128 atoms): 450 s on 16 vCPUs (AMD EPYC).", "single points in PBEsol, RPBE, optB86b-vdW, in our DFT code (128 atoms): 96 s on 8 vCPUs (AMD EPYC).", "relaxations of a reference crystal or molecule in each functional, in our DFT code, 8 runs (1 to 8 atoms): 5 to 15 s each on 8 vCPUs (AMD EPYC).", "a search for forms and paths with the learned potential PET-OMat-S 1.0, which only proposes structures (129 atoms): 545 s on 8 vCPUs (Intel Xeon).", "a stretch of the search for the lowest path, which is many r²SCAN relaxations and elastic bands, in our DFT code (129 atoms): 144 s on one H100.", "r²SCAN single points at the full cutoff, on the fine mesh with a search for lower electronic states, and on the coarse mesh, in our DFT code, 3 runs (129 atoms): 29 to 53 s each on one H100.", "single points in PBEsol, RPBE, optB86b-vdW, in our DFT code (129 atoms): 20 s on one H100."]}